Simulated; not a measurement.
{"step": "SiH2F* → SiH2* + F*", "face": "W(110)", "method": "r²SCAN+rVV10 single points in two plane-wave PAW programs, our DFT code and VASP 6.6.1 (at 600 eV, mostly on its GW or hard potentials, with real-space projectors and from a rough start in RPBE), on a saddle and the minima on its two sides, as rev-vdW-DF2 made them from a learned potential's path. They share the slab of 64 atoms, the k-mesh and the smearing. Both values are without spin, so that they can be compared. rev-vdW-DF2 found no moment at the saddle, though r²SCAN may have a lower, magnetic state. The minima needn't be the lowest states of the reactants and products, and a star marks what is adsorbed. This tests the programs, and says nothing of the functional's own error.", "bonded": {"before": "F to 1 W; Si to 3 W; H to 1 W", "top": "F to 1 W; Si to 4 W; H to 1 W", "after": "F to 1 W; Si to 4 W; H to 1 W"}, "top_above_the_minimum_before_it_eV": {"our DFT code": 0.203, "VASP": 0.196, "difference": "0.007 eV, 3.5% of their mean size"}, "top_above_the_minimum_after_it_eV": {"our DFT code": 0.291, "VASP": 0.293, "difference": "0.002 eV, 0.7% of their mean size"}, "run_times": ["r²SCAN+rVV10 single point on a slab in our DFT code, with a search for lower electronic states, 3 runs (68 atoms): 107 to 181 s each on 16 vCPUs (AMD EPYC, Intel Xeon)."]}